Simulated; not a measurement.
{"series": "Adsorption of EtSH on bare HfO₂", "what_changes": "its form and face", "about": "These values are gathered from the members' own records, and the series may have further members that aren't given here. A pair of members is compared in the methods that have both. The methods disagree on it if two put it in opposite orders, each by more than any stated margin, and it's otherwise too close to tell if one is within that margin. Signs are counted likewise. A percentage is null where the mean size is within the margin. Agreement between methods doesn't show that they're right.", "quantities": [{"quantity": "adsorption energy, in eV", "methods_and_checks": ["Plane-wave PAW DFT, with one adsorbate in a periodic slab's cell. A learned potential proposed the poses, r²SCAN+rVV10 relaxed the best, and the other functionals took its lowest structure, which they relaxed again on metals and left as it was elsewhere, so another form may be lower in them. Each value is for the lowest structure found in which the adsorbate stays whole, counted from the clean slab and the free adsorbate, and is negative for binding. A member that reacted in every start, or in effect in its lowest structure, is missing. Reactions weren't searched for and no barrier was calculated, so a member with no remark on a lower product may be only metastable too. Members can also differ in their cell, as each one's coverage shows, and unlike surfaces in their slab's thickness and in how fully they're ended."], "members": [{"member": "bare monoclinic HfO₂(-111)", "note": "0.8 per nm²; S bonded to the surface's Hf at 2.78 Å, hydrogen-bonded; the search also met a lower product of a reaction, at -1.69 eV in r²SCAN+rVV10; its class is unchecked against measurements", "r²SCAN+rVV10": -1.18, "rev-vdW-DF2": -1.03, "RPBE-D3": -1.0, "HSE06-D3": -1.25, "ωB97M-V": -1.15}, {"member": "bare monoclinic HfO₂(001)", "note": "0.9 per nm²; S bonded to the surface's Hf at 2.72 Å, hydrogen-bonded; counted from a metastable form of the clean slab; the search also met a lower product of a reaction, at -1.99 eV in r²SCAN+rVV10; its class is unchecked against measurements", "r²SCAN+rVV10": -1.28, "rev-vdW-DF2": -1.11, "RPBE-D3": -1.0, "HSE06-D3": -1.34, "ωB97M-V": -1.23}, {"member": "bare amorphous HfO₂", "note": "0.8 per nm²; S bonded to the surface's Hf at 2.67 Å, hydrogen-bonded; the search also met a lower product of a reaction, at -2.15 eV in r²SCAN+rVV10; its class is unchecked against measurements", "r²SCAN+rVV10": -1.55, "rev-vdW-DF2": -1.35, "RPBE-D3": -1.27, "HSE06-D3": -1.62, "ωB97M-V": -1.5}], "agreement": {"margin": 0.05, "all methods": {"on_each_member's_sign": {"agree": 3, "disagree": 0}, "on_each_pair's_order": {"agree": 2, "disagree": 0, "too_close_to_tell": 1}}, "rev-vdW-DF2 against r²SCAN+rVV10": {"on_each_member's_sign": {"agree": 3, "disagree": 0}, "on_each_pair's_order": {"agree": 3, "disagree": 0}, "mean_difference": 0.173, "mean_absolute_difference_as_percent_of_the_mean_size": 13.0, "mean_absolute_difference_in_changes_between_members_as_percent_of_their_mean_size": 13.5}, "RPBE-D3 against r²SCAN+rVV10": {"on_each_member's_sign": {"agree": 3, "disagree": 0}, "on_each_pair's_order": {"agree": 2, "disagree": 0, "too_close_to_tell": 1}, "mean_difference": 0.247, "mean_absolute_difference_as_percent_of_the_mean_size": 18.5, "mean_absolute_difference_in_changes_between_members_as_percent_of_their_mean_size": 27.0}, "HSE06-D3 against r²SCAN+rVV10": {"on_each_member's_sign": {"agree": 3, "disagree": 0}, "on_each_pair's_order": {"agree": 3, "disagree": 0}, "mean_difference": -0.0667, "mean_absolute_difference_as_percent_of_the_mean_size": 5.0, "mean_absolute_difference_in_changes_between_members_as_percent_of_their_mean_size": 2.7}, "ωB97M-V against r²SCAN+rVV10": {"on_each_member's_sign": {"agree": 3, "disagree": 0}, "on_each_pair's_order": {"agree": 3, "disagree": 0}, "mean_difference": 0.0433, "mean_absolute_difference_as_percent_of_the_mean_size": 3.2, "mean_absolute_difference_in_changes_between_members_as_percent_of_their_mean_size": 5.4}}}]}